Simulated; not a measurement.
{"series": "Wet etching by HF₂⁻, with 3 further water molecules: SiH–GeH₃, with SiH₃ or GeH₃ on the centre", "what_changes": "the number of GeH₃ groups on the centre", "about": "These values are gathered from the members' own records, and the series may have further members that aren't given here. A pair of members is compared in the methods that have both. The methods disagree on it if two put it in opposite orders, each by more than any stated margin, and it's otherwise too close to tell if one is within that margin. Signs are counted likewise. A percentage is null where the mean size is within the margin. Agreement between methods doesn't show that they're right.", "quantities": [{"quantity": "the free-energy barrier at 25 °C, in kJ/mol, as the largest rise from the separate reactants, their complex or an intermediate", "methods_and_checks": ["Each cluster is a free molecule, whose name gives the bond that breaks after a dash, or as atoms 1 and 2 of its SMILES, and one step's rate isn't a film's etch rate. The functionals' values are def2-TZVPD single points by PySCF 2.15.1, in SMD water unless another continuum is named, on B3LYP-D4's structures, which a learned potential proposed, and with B3LYP-D4's vibrations. Any CCSD(T) is Psi4 1.11's DLPNO, with MP2's correction to the basis limit and ωB97M-V's solvation. The separate reactants are the cluster alone, and the etchant with its waters, each at 1 mol/L but for water, which is pure. Every method's barrier is along the path whose top is the lowest found by ωB97M-V, though it may start from a minimum beside that path, and every method's highest free energy is on that same path, which needn't be the lowest by the other methods. These calculations missed their check against measurements. ωB97M-V's barriers are 13 kJ/mol (17%) off on average for molecules in water, and order 49 of 53 clearly different pairs rightly, but its differences are about as far off as the measured ones are large. Against films' etch rates it's 27 kJ/mol (30%) off for Si, Ge and their compounds, and 44 (54%) too low for metals' oxides. It orders only 24 of 35 clear pairs of films rightly, and wrongly makes nitride faster than silica in dilute HF, and Ge slower than Si in H₂O₂."], "members": [{"member": "SiH(SiH₃)₂–GeH₃", "note": "Associative. Its record lists a doubt.", "ωB97M-V": 121.3, "PBE0-D3(BJ)": 127.6, "r²SCAN-D4": 110.8, "LC-ωPBE-D3(BJ)": 138.0, "ωB97M-V in C-PCM": 113.1}, {"member": "SiH(GeH₃)(SiH₃)–GeH₃", "note": "Associative.", "ωB97M-V": 104.8, "PBE0-D3(BJ)": 113.9, "r²SCAN-D4": 100.1, "LC-ωPBE-D3(BJ)": 124.1, "ωB97M-V in C-PCM": 107.7}, {"member": "SiH(GeH₃)₂–GeH₃", "note": "Associative. Its record lists a doubt.", "ωB97M-V": 98.5, "PBE0-D3(BJ)": 110.6, "r²SCAN-D4": 99.1, "LC-ωPBE-D3(BJ)": 125.9, "ωB97M-V in C-PCM": 101.5}], "agreement": {"margin": 4.0, "all methods": {"on_each_member's_sign": {"agree": 3, "disagree": 0}, "on_each_pair's_order": {"agree": 2, "disagree": 0, "too_close_to_tell": 1}}, "PBE0-D3(BJ) against ωB97M-V": {"on_each_member's_sign": {"agree": 3, "disagree": 0}, "on_each_pair's_order": {"agree": 2, "disagree": 0, "too_close_to_tell": 1}, "mean_difference": 9.17, "mean_absolute_difference_as_percent_of_the_mean_size": 8.5, "mean_absolute_difference_in_changes_between_members_as_percent_of_their_mean_size": 25.4}, "r²SCAN-D4 against ωB97M-V": {"on_each_member's_sign": {"agree": 3, "disagree": 0}, "on_each_pair's_order": {"agree": 2, "disagree": 0, "too_close_to_tell": 1}, "mean_difference": -4.87, "mean_absolute_difference_as_percent_of_the_mean_size": 4.9, "mean_absolute_difference_in_changes_between_members_as_percent_of_their_mean_size": 48.7}, "LC-ωPBE-D3(BJ) against ωB97M-V": {"on_each_member's_sign": {"agree": 3, "disagree": 0}, "on_each_pair's_order": {"agree": 2, "disagree": 0, "too_close_to_tell": 1}, "mean_difference": 21.1, "mean_absolute_difference_as_percent_of_the_mean_size": 19.5, "mean_absolute_difference_in_changes_between_members_as_percent_of_their_mean_size": 46.9}, "ωB97M-V in C-PCM against ωB97M-V": {"on_each_member's_sign": {"agree": 3, "disagree": 0}, "on_each_pair's_order": {"agree": 3, "disagree": 0}, "mean_difference": -0.767, "mean_absolute_difference_as_percent_of_the_mean_size": 4.3, "mean_absolute_difference_in_changes_between_members_as_percent_of_their_mean_size": 49.1}}}, {"quantity": "the path's highest free energy above the separate reactants at 25 °C, in kJ/mol", "methods_and_checks": ["Each cluster is a free molecule, whose name gives the bond that breaks after a dash, or as atoms 1 and 2 of its SMILES, and one step's rate isn't a film's etch rate. The functionals' values are def2-TZVPD single points by PySCF 2.15.1, in SMD water unless another continuum is named, on B3LYP-D4's structures, which a learned potential proposed, and with B3LYP-D4's vibrations. Any CCSD(T) is Psi4 1.11's DLPNO, with MP2's correction to the basis limit and ωB97M-V's solvation. The separate reactants are the cluster alone, and the etchant with its waters, each at 1 mol/L but for water, which is pure. Every method's barrier is along the path whose top is the lowest found by ωB97M-V, though it may start from a minimum beside that path, and every method's highest free energy is on that same path, which needn't be the lowest by the other methods. These calculations missed their check against measurements. ωB97M-V's barriers are 13 kJ/mol (17%) off on average for molecules in water, and order 49 of 53 clearly different pairs rightly, but its differences are about as far off as the measured ones are large. Against films' etch rates it's 27 kJ/mol (30%) off for Si, Ge and their compounds, and 44 (54%) too low for metals' oxides. It orders only 24 of 35 clear pairs of films rightly, and wrongly makes nitride faster than silica in dilute HF, and Ge slower than Si in H₂O₂."], "members": [{"member": "SiH(SiH₃)₂–GeH₃", "ωB97M-V": 121.3, "PBE0-D3(BJ)": 127.6, "r²SCAN-D4": 110.8, "LC-ωPBE-D3(BJ)": 138.0, "ωB97M-V in C-PCM": 113.1}, {"member": "SiH(GeH₃)(SiH₃)–GeH₃", "ωB97M-V": 104.8, "PBE0-D3(BJ)": 113.9, "r²SCAN-D4": 100.1, "LC-ωPBE-D3(BJ)": 124.1, "ωB97M-V in C-PCM": 107.7}, {"member": "SiH(GeH₃)₂–GeH₃", "ωB97M-V": 98.5, "PBE0-D3(BJ)": 110.6, "r²SCAN-D4": 99.1, "LC-ωPBE-D3(BJ)": 125.9, "ωB97M-V in C-PCM": 101.5}], "agreement": {"margin": 4.0, "all methods": {"on_each_member's_sign": {"agree": 3, "disagree": 0}, "on_each_pair's_order": {"agree": 2, "disagree": 0, "too_close_to_tell": 1}}, "PBE0-D3(BJ) against ωB97M-V": {"on_each_member's_sign": {"agree": 3, "disagree": 0}, "on_each_pair's_order": {"agree": 2, "disagree": 0, "too_close_to_tell": 1}, "mean_difference": 9.17, "mean_absolute_difference_as_percent_of_the_mean_size": 8.5, "mean_absolute_difference_in_changes_between_members_as_percent_of_their_mean_size": 25.4}, "r²SCAN-D4 against ωB97M-V": {"on_each_member's_sign": {"agree": 3, "disagree": 0}, "on_each_pair's_order": {"agree": 2, "disagree": 0, "too_close_to_tell": 1}, "mean_difference": -4.87, "mean_absolute_difference_as_percent_of_the_mean_size": 4.9, "mean_absolute_difference_in_changes_between_members_as_percent_of_their_mean_size": 48.7}, "LC-ωPBE-D3(BJ) against ωB97M-V": {"on_each_member's_sign": {"agree": 3, "disagree": 0}, "on_each_pair's_order": {"agree": 2, "disagree": 0, "too_close_to_tell": 1}, "mean_difference": 21.1, "mean_absolute_difference_as_percent_of_the_mean_size": 19.5, "mean_absolute_difference_in_changes_between_members_as_percent_of_their_mean_size": 46.9}, "ωB97M-V in C-PCM against ωB97M-V": {"on_each_member's_sign": {"agree": 3, "disagree": 0}, "on_each_pair's_order": {"agree": 3, "disagree": 0}, "mean_difference": -0.767, "mean_absolute_difference_as_percent_of_the_mean_size": 4.3, "mean_absolute_difference_in_changes_between_members_as_percent_of_their_mean_size": 49.1}}}]}